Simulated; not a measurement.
{"formula": "Mg2Pt4In3", "space_group": "Cmce", "property": "Bader charges", "method": {"name": "r²SCAN, with Bader's analysis of the density", "program": "our DFT code", "known_error": "In our tests on over 100 crystals, our DFT code's and VASP's mean charges of an element differed by 0.01 e in the median, and by about 0.3 e at most, in perchlorates, where our DFT code's match a calculation with all the electrons."}, "notes": ["Sites are numbered by element in the order of the structure's list, and are given only where an element's atoms differ by 0.05 e or more.", "A Bader charge is not an oxidation state: in a salt it's usually smaller, and in an alloy it also counts how the atoms share the space.", "Our own script averages the atoms' charges, and gives any maximum of the density on a bond between two like atoms of a non-metal or metalloid to those atoms.", "Electrons between the atoms, as in an electride, count as an atom's unless the density has a maximum there.", "The values leave out spin–orbit coupling."], "structure": {"cell": {"a": 5.771, "b": 17.383, "c": 6.889}, "sites": [["Mg", "8f", 0, 0.0924, 0.4087], ["Pt", "8e", 0.25, 0.4196, 0.25], ["Pt", "8f", 0, 0.1581, 0.0475], ["In", "4a", 0, 0, 0], ["In", "8e", 0.25, 0.261, 0.25]], "relaxed_in": "r²SCAN", "starting_structure": "a guess, made by putting other elements into a known structure and scaling its cell"}, "values": {"mean_charges_e": {"Mg": 1.6, "Pt": -1.29, "In": 0.65}, "charges_of_unlike_sites_e": {"Pt1": -1.18, "Pt2": -1.39, "In1": 0.57, "In2": 0.69}, "mean_basin_volumes_Å3": {"Mg": 7.0, "Pt": 26.2, "In": 18.0}}, "ground_state": {"method": "r²SCAN", "program": "our DFT code", "energy_above_hull_meV_per_atom": 153, "magnetic_order": "none"}, "run_times": {"this_property": ["Our DFT code, r²SCAN single point with Bader charges (18 atoms, 240 k-points): 29 s on 16 vCPUs (Intel Xeon)."]}}